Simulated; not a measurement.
{"formula": "Pt3In5Sn", "space_group": "C2/c", "property": "Bader charges", "method": {"name": "r²SCAN, with Bader's analysis of the density", "program": "our DFT code", "known_error": "In our tests on over 100 crystals, our DFT code's and VASP's mean charges of an element differed by 0.01 e in the median, and by about 0.3 e at most, in perchlorates, where our DFT code's match a calculation with all the electrons."}, "notes": ["A Bader charge is not an oxidation state: in a salt it's usually smaller, and in an alloy it also counts how the atoms share the space.", "Our own script averages the atoms' charges, and gives any maximum of the density on a bond between two like atoms of a non-metal or metalloid to those atoms.", "Electrons between the atoms, as in an electride, count as an atom's unless the density has a maximum there.", "The values leave out spin–orbit coupling."], "values": {"mean_charges_e": {"Pt": -1.36, "In": 0.68, "Sn": 0.65}, "mean_basin_volumes_Å3": {"Pt": 25.6, "In": 19.8, "Sn": 21.4}}, "structure": {"cell": {"a": 14.341, "b": 6.413, "c": 9.035, "beta": 108.38}, "sites": [["Pt", "4a", 0, 0, 0], ["Pt", "8f", 0.164, 0.4941, 0.332], ["In", "4e", 0, 0.7476, 0.25], ["In", "8f", 0.1683, 0.2465, 0.0813], ["In", "8f", 0.1679, 0.2501, 0.5868], ["Sn", "4e", 0, 0.2452, 0.25]], "relaxed_in": "r²SCAN", "starting_structure": "a guess, made by putting other elements into another crystal's structure, and relaxing or resizing it with learned potentials"}, "ground_state": {"method": "r²SCAN", "program": "our DFT code", "energy_above_hull_meV_per_atom": 0, "magnetic_order": "none"}, "run_times": {"this_property": ["Our DFT code, r²SCAN single point with Bader charges (18 atoms, 240 k-points): 38 s on 16 vCPUs (Intel Xeon)."]}}